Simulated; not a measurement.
{"reaction": "Ta(OH)2Cl3 + H2O → Ta(OH)3Cl2 + HCl", "what": "Protolysis in the gas: the OH of H2O takes the place of Cl on Ta, and that leaves with its H.", "about": "One reaction of two uncharged molecules in the gas. The first is a precursor for atomic layer or chemical vapour deposition, a fragment of one or the product of its earlier exchanges, and the other a co-reactant, etchant, by-product or radical that it may meet. Such reactions run where doses overlap, and are only analogues of those on a surface. The reaction was listed by rule, so the same pair may react faster in another way, and its molecules may never have been made. Each is taken as a monomer, though some, such as BH3 and many of Al's, dimerise. Formulas show which atoms are joined, and no multiple bonds.", "method": {"program": "PySCF 2.15.1, in Gaussian basis sets with density fitting. Elements beyond Kr have scalar-relativistic core potentials, and lighter ones no relativity.", "search": "The learned potential OrbMol-v2 searched each molecule's shapes, conformers and spins. It sought the path from random guesses with the bonds half made, and by drawing the free molecules together, and followed each saddle down on both sides. Isomers of one complex are taken to interconvert freely.", "structures": "The lowest few forms of each molecule and the lowest path's saddles were relaxed in ωB97X-D3(BJ), in def2-TZVP with def2-SVP on C and H. So were that path's intermediates, and the reactants' complex and the deepest one where the potential binds them by over 34 kJ/mol, in one whole spin. That functional also gave the harmonic vibrations (by finite differences), the dipoles, the Mayer bond orders and the Hirshfeld charges, whose free atoms are spherical, spin-restricted Hartree–Fock ones.", "energies": "Single points on those structures in def2-TZVPD, with no counterpoise correction. ωB97M-V is the main method, and each molecule has the spin that is lowest in it. Open shells are unrestricted, and so is a singlet saddle, pair's complex or molecule with a partly filled d shell, where ωB97X-D3(BJ) finds that lower. Those states were tested for stability only in that functional, from which the others start. The d⁰ molecules of Cr, Ru and Os were tested too, unless a doubt says otherwise, but are taken as open shells only where all four functionals prefer that by 8 kJ/mol or more, since exact exchange favours it. Other singlet molecules are restricted and untested. r²SCAN has no exact exchange, and usually puts barriers too low. Spin–orbit coupling is left out, but for the levels of free O, OH and halogen atoms, which are from separate first-order PBE0 runs in our DFT code.", "CCSD(T)": "On restricted Hartree–Fock orbitals with a frozen core, in def2-TZVPP, plus MP2's change on going to def2-QZVPP. It isn't extrapolated to a complete basis. Transition metals' outer s and p shells, and the d shells of Ga to Br and In to I, are correlated in these valence bases with no counterpoise correction, which overbinds their saddles and complexes (by up to 26 kJ/mol, or 39%, in a few tests in MP2).", "thermal_terms": "Ideal gases at 1 bar, of rigid rotors with unscaled harmonic vibrations, each in one conformer. The entropy of modes under about 100 cm⁻¹ is damped by Grimme's formula. All the methods share these terms.", "rates": "Transition-state theory from the free reactants over each saddle, with Eckart's tunnelling. That is in series with their meeting, as hard spheres 5 Å across, and with the products' parting, by detailed balance with such a meeting (or for a single product, with its falling apart at kT/h). They're forward rates, in the limit of high pressure, with any complex in a steady state. An error of 10 kJ/mol changes one eightfold at 300 °C. The shared entropies' error can be tenfold too, and isn't in the spread."}, "known_errors": ["Against measurements on small molecules, ωB97M-V missed three of our five marks. Its reaction enthalpies are off by 7 kJ/mol on average (8%) in 27 cases with no transition metal, which passed, and by 20 (24%) in 14 with one, which missed. Its 16 rates of abstraction are off threefold on average, which passed. Its 12 other rates are off twentyfold, and their changes between like cases by 106%, which missed. The worst are its only two of transition metals: Ti(NMe2)4 with NH3 is ten million times too slow, for no known reason, and Fe(CO)4 with H2, which changes spin, 20,000 times too fast. Its 20 activation energies are off by 7 kJ/mol (42%), which missed. In that order CCSD(T), which lacks that Ti case, is off by 6%, 16%, elevenfold, eightfold and 21%. Four more cases have no calculated rate. Nearly all the rates are of silanes and germanes, and none is of Mo, W, Ru, Rh or Ir, nor of an exchange between centres, a silylation, an addition to an oxo or a transfer of O.", "In 47 random cases with a rate, most of them small, a separate search from other random starts gave one over ten times higher in 1 (2%), by 300,000 times, and over ten times lower in 2.", "DFT refines only the potential's lowest saddle for a stage, unless that fails. "], "molecules": {"Ta(OH)2Cl3": {"spin": "singlet", "reacting_bonds": ["Ta–Cl 2.36 Å, order 1.04"], "charges_e": ["Ta +0.73"], "dipole_D": 3.14, "symmetry_number": 1}, "H2O": {"spin": "singlet", "reacting_bonds": ["H–O 0.96 Å, order 1.00"], "dipole_D": 2.05, "symmetry_number": 2}, "Ta(OH)3Cl2": {"spin": "singlet", "reacting_bonds": ["Ta–O 1.85 Å, order 1.20"], "charges_e": ["Ta +0.80"], "dipole_D": 2.68, "symmetry_number": 1}, "HCl": {"spin": "singlet", "reacting_bonds": ["H–Cl 1.28 Å, order 0.99"], "dipole_D": 1.26, "symmetry_number": 1}}, "reaction_enthalpy_at_298_K_kJ_mol": {"ωB97M-V": -4.0, "PW6B95-D3(BJ)": 3.0, "PBE0-D3(BJ)": 4.3, "r²SCAN-D4": -0.1, "CCSD(T)": -2.6, "range": "8.3 kJ/mol, of values near zero", "signs": "differ"}, "of_which_zero_point_kJ_mol": -6.6, "reaction_entropy_at_298_K_J_mol_K": -5.3, "ωB97M-V_reaction_free_energy_at_1_bar_kJ_mol": {"100 °C": -2.2, "200 °C": -2.1, "300 °C": -2.2, "400 °C": -2.4}, "paths": [{"whole_spin": "singlet", "tries": 360, "path": "The lowest found. A lower one may exist.", "stages": [{"saddle_between": "the reactants' complex and the products' complex, by descents in DFT", "imaginary_mode_cm-1": "342i", "enthalpy_over_the_free_reactants_at_298_K_kJ_mol": {"ωB97M-V": -2.2, "PW6B95-D3(BJ)": 2.3, "PBE0-D3(BJ)": -2.0, "r²SCAN-D4": -12.3, "CCSD(T)": -0.4, "range": "14.6 kJ/mol, of values near zero", "signs": "differ"}, "of_which_zero_point_kJ_mol": -2.8, "entropy_at_298_K_J_mol_K": -155.3, "parting": ["Ta–Cl 2.83 Å, order 0.35", "H–O 1.48 Å, order 0.21"], "forming": ["Ta–O 2.04 Å, order 0.82", "H–Cl 1.39 Å, order 0.73"], "charge_on_the_first_reactants_atoms_e": 0.03, "structure_Å": "Ta 0.00 0.00 0.00; Cl -2.53 1.10 -0.64; Cl 2.15 -0.67 0.35; Cl 0.03 1.66 1.69; O -0.99 -1.17 1.05; H -1.79 -1.24 1.59; O -0.28 -0.89 -1.63; H -0.22 -0.59 -2.55; O 0.12 1.63 -1.21; H -1.36 1.66 -1.16; H 0.42 2.43 -0.77"}], "lowest_complexes_found": [{"what": "the reactants' complex", "enthalpy_over_the_free_reactants_at_298_K_kJ_mol": {"ωB97M-V": -77.1, "PW6B95-D3(BJ)": -70.1, "PBE0-D3(BJ)": -69.6, "r²SCAN-D4": -73.7, "range": "7.5 kJ/mol, 10% of their mean size", "signs": "agree"}, "entropy_at_298_K_J_mol_K": -137.5, "parting": ["Ta–Cl 2.37 Å, order 0.98", "H–O 0.97 Å, order 0.95"], "forming": ["Ta–O 2.31 Å, order 0.37", "H–Cl 2.67 Å, order 0.00"], "charge_on_the_first_reactants_atoms_e": -0.21}]}], "rates": {"°C": [100, 200, 300, 400], "log10_rate_constant_cm3_per_molecule_and_s": {"ωB97M-V": [-14.2, -14.0, -13.9, -13.8], "PW6B95-D3(BJ)": [-14.8, -14.5, -14.3, -14.1], "PBE0-D3(BJ)": [-14.2, -14.1, -14.0, -13.8], "r²SCAN-D4": [-12.8, -12.9, -13.0, -13.0], "CCSD(T)": [-14.4, -14.2, -14.1, -13.9], "range": [2.0, 1.6, 1.3, 1.1]}, "ωB97M-V_log10_chance_per_collision": [-4.9, -4.8, -4.7, -4.6], "ωB97M-V_limited_at_300_°C_by": "a saddle", "ωB97M-V_tunnelling_factor_at_the_highest_saddle": [1.1, 1.1, 1.1, 1.0]}, "run_times": ["search over shapes, conformers and spins, with the learned potential OrbMol-v2, 4 runs (2 to 9 atoms): 10 to 40 s each on 4 vCPUs (AMD EPYC, Intel Xeon).", "ωB97X-D3(BJ) relaxations and vibrations, and single points in four functionals, in PySCF, 2 runs (8 to 9 atoms): 927 to 1,527 s each on 8 vCPUs (AMD EPYC, Intel Xeon).", "ωB97X-D3(BJ) relaxations and vibrations, and single points in four functionals, in PySCF, 2 runs (2 to 3 atoms): 8 to 18 s each on 4 vCPUs (AMD EPYC).", "search for a reaction's path, with the learned potential OrbMol-v2, 2 runs (11 atoms): 263 to 505 s each on 16 vCPUs (AMD EPYC).", "ωB97X-D3(BJ) saddle search and vibrations, and single points in four functionals, in PySCF (11 atoms): 2,934 s on 8 vCPUs (AMD EPYC).", "ωB97X-D3(BJ) relaxation of a complex, its vibrations, and single points in four functionals, in PySCF (11 atoms): 1,384 s on 8 vCPUs (Intel Xeon).", "CCSD(T) in a triple-zeta basis, and MP2 in that and a quadruple-zeta one, in PySCF, 3 runs (8 to 11 atoms): 404 to 2,041 s each on 16 vCPUs (AMD EPYC, Intel Xeon).", "CCSD(T) in a triple-zeta basis, and MP2 in that and a quadruple-zeta one, in PySCF, 2 runs (2 to 3 atoms): 4 to 5 s each on 4 vCPUs (AMD EPYC)."]}